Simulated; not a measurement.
{"formula": "Ba4RuIr2O10", "space_group": "Cmc2_1", "property": "effective masses", "method": {"name": "r²SCAN without spin–orbit coupling or phonons, as the bare bands' conductivity masses, averaged over each edge's carriers at 300 K", "program": "The DFT code and BoltzTraP2 26.3.1"}, "notes": ["A carrier's mass is the harmonic mean over directions.", "The distance to the next band is the least at one k-point, among the states within 0.1 eV of the edge.", "A density-of-states mass is that of one band with both spins which would hold as many carriers.", "The moments are held in their order, which a real crystal may have lost at 300 K. Another order, even of nearly the same energy, can halve or double a heavy mass.", "Coordinates of k are in the reciprocal axes of the conventional cell.", "The remaining notes are on the crystal's structure and ground state.", "The ground state's band edges weren't searched for again with spin–orbit coupling, so its gap with that may be too wide. The ground state's two gaps alone don't show whether spin–orbit coupling has inverted the bands.", "With spin–orbit coupling a gap in r²SCAN is usually too narrow, unless the bands are inverted, so it needn't be nearer the real one than the gap without.", "The magnetic orders were compared without spin–orbit coupling, which is strong on Ru, and can change which is lowest.", "r²SCAN can choose the wrong magnetic order, or give one to a crystal that really has none."], "caution": "Some of these results are doubtful; see the notes after them.", "values": {"electron_mass_mₑ": 7.0, "electron_masses_by_direction_mₑ": {"along a": 2.8, "along c": 25, "along b": 32}, "electron_density_of_states_mass_mₑ": 9.0, "effective_density_of_conduction_states_at_300_K_per_cm3": 6.7e+20, "conduction_bottom_at": "near k = (0.55, 0, 0.46)", "distance_to_the_next_conduction_band_of_its_spin_eV": 0.0, "distance_to_the_conduction_bottom_of_the_other_spin_eV": 0.22, "hole_mass_mₑ": 3.5, "hole_masses_by_direction_mₑ": {"along a": 2.5, "along c": 2.5, "along b": 19}, "hole_density_of_states_mass_mₑ": 5.6, "effective_density_of_valence_states_at_300_K_per_cm3": 3.3e+20, "valence_top_at": "near k = (0.44, 0.67, 0)", "distance_to_the_next_valence_band_of_its_spin_eV": 0.0, "distance_to_the_valence_top_of_the_other_spin_eV": 0.07}, "structure": {"cell": {"a": 5.793, "b": 13.279, "c": 13.17}, "sites": [["Ba", "4a", 0, 0.0104, 0], ["Ba", "4a", 0, 0.2121, 0.2458], ["Ba", "4a", 0, 0.2849, 0.524], ["Ba", "4a", 0, 0.4918, 0.771], ["Ru", "4a", 0, 0.3749, 0.0347], ["Ir", "4a", 0, 0.1274, 0.736], ["Ir", "4a", 0, 0.2505, 0.8848], ["O", "4a", 0, 0.021, 0.229], ["O", "4a", 0, 0.2145, 0.0353], ["O", "4a", 0, 0.2879, 0.7337], ["O", "4a", 0, 0.4823, 0.5336], ["O", "8b", 0.2321, 0.1388, 0.8517], ["O", "8b", 0.2295, 0.3616, 0.9196], ["O", "8b", 0.2485, 0.1318, 0.6312]], "relaxed_in": "r²SCAN", "starting_structure": "a guess, made by putting other elements into another crystal's structure, and relaxing or resizing it with learned potentials"}, "ground_state": {"method": "r²SCAN", "program": "dft", "energy_above_hull_meV_per_atom": 0, "magnetic_order": "ferromagnetic", "kind_of_order_is_decided_in_this_method": false}, "notes_on_the_results": {"notes": ["Spin–orbit coupling, which is left out, takes much of r²SCAN's gap, so the real masses may be far from these, and even several times lighter.", "The conduction band comes within 0.02 eV of its bottom at a point near k = (0.44, 0.67, 0) too.", "Two bands of one spin meet at the conduction bottom, to within 5 meV.", "HSE06 puts the conduction bottom at zone-boundary point k = (0.5, 0.5, 0), so the electrons' masses may differ from these.", "HSE06 puts the valence top at zone-boundary point k = (0.5, 0.5, 0), so the holes' masses may differ from these.", "The gap of these bands, 0.50 eV, is well under HSE06's, 1.35, but HSE06 can overstate the gaps of such compounds, so either may be the nearer.", "The real crystal may be a metal, without these band edges.", "A check of the slopes at some points suggests that the interpolation makes the holes about 8% too heavy.", "The remaining notes are on the crystal's structure and ground state.", "The magnetic order is undecided, since the lowest states are too close to rank with confidence.", "Without a U, the gap in r²SCAN of a compound with moments on an open d shell can be several times too narrow."], "on_the_method": {"known_error": "We have no test on magnets or on bands as narrow as its electrons' and holes', whose masses depend strongly on the functional, and whose real carriers often hop as small polarons."}}, "run_times": {"this_property": ["r²SCAN single point with band energies, 7 runs (34 atoms, 80 k-points, spin-polarised): from 48 s (bands at 2 k-points) to 7.2 min (bands at 320 k-points) on 16 vCPUs (AMD EPYC), summing to 25 min.", "BoltzTraP2, band interpolation and Boltzmann transport (34 atoms, 19 bands, 476 irreducible k-points): 21 s on 4 vCPUs (AMD EPYC).", "Together these used 6.6 vCPU-hours."]}}